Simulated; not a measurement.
{"formula": "Ba2GdAg5Se6", "space_group": "C2/m", "property": "band gap", "method": {"name": "HSE06, without phonons or spin–orbit coupling", "program": "dft", "known_error": "In our tests on 80 compounds of Cu or Ag, HSE06 missed the measured gap by 0.35 eV on average, and was usually too narrow."}, "notes": ["Whether the gap is direct is judged in the zone of the magnetic cell, which is twice as large as the crystal's primitive cell and folds its bands.", "HSE06 with spin–orbit coupling isn't set up here for magnets.", "The remaining notes are on the crystal's structure and ground state.", "r²SCAN+rVV10 can choose the wrong magnetic order, or give one to a crystal that really has none."], "values": {"band_gap_eV": 1.92, "gap_type": "indirect", "least_direct_gap_eV": 2.08, "band_gap_with_spin_orbit_eV": null}, "structure": {"cell": {"a": 14.272, "b": 4.353, "c": 11.457, "beta": 93.36}, "sites": [["Ag", "2a", 0, 0, 0], ["Ag", "4i", 0.0242, 0, 0.2518], ["Ag", "4i", 0.3664, 0, 0.0371], ["Ba", "4i", 0.2516, 0, 0.709], ["Gd", "2d", 0, 0.5, 0.5], ["Se", "4i", 0.1309, 0, 0.4531], ["Se", "4i", 0.163, 0, 0.0966], ["Se", "4i", 0.417, 0, 0.2625]], "relaxed_in": "r²SCAN+rVV10", "starting_structure": "a guess, made by putting other elements into another crystal's structure, and relaxing or resizing it with learned potentials"}, "ground_state": {"method": "r²SCAN+rVV10", "program": "dft", "energy_above_hull_meV_per_atom": 0, "band_gap_eV": 1.43, "magnetic_order": "antiferromagnetic"}, "run_times": {"this_property": ["HSE06 single point with band energies (28 atoms, 12 k-points, bands at 8 k-points, spin-polarised): 2.7 min on 32 vCPUs (Intel Xeon).", "PBEsol+U single point (28 atoms, 4 k-points, spin-polarised): 27 s on 4 vCPUs (Intel Xeon).", "HSE06 single point (28 atoms, 12 k-points, spin-polarised): 2.1 min on 32 vCPUs (Intel Xeon).", "Together these used 2.6 vCPU-hours."]}}